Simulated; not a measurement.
{"film": "amorphous In–Sc oxide (In:Sc = 5:1)", "defect": "one H in an oxygen vacancy", "series": "Single H atoms in oxygen vacancies in amorphous In–Sc oxide (In:Sc = 5:1), from site to site", "method": "Plane-wave PAW DFT in our DFT code, at the one k-point (¼, ¼, ¼) and at the film's own fixed lattice. r²SCAN found the structures, with the middle of a smooth cutoff at 330 eV in the searches and then at 540 eV. HSE06, DD-PBE0 and HISS are single points at those structures, at 510 eV. DD-PBE0 has 1/ε∞ = 0.246 of exact exchange, by the film's calculated ε∞, and HISS is a double range-separated hybrid. An even number of electrons was relaxed without spin, and then tested for a lower magnetic state in r²SCAN, but in the hybrids only at saddles with a narrow gap. \"HSE06, relaxed\" is no single point, but has each structure converged again in HSE06. At each charge DFT relaxed starting structures about the site, and for a full shell that stayed there a learned potential proposed more. The lowest form at the site was taken, which needn't be the lowest in the cell. Where hops were searched, it then settled, step by step, into any lower minimum that it reaches with its electrons kept, either over less than 0.2 eV or, if that minimum is no hop away, by a way no higher than its lowest hop. Values are for the settled form unless they say otherwise. Only forms with the H on metal were searched, and a hydroxyl beside trapped electrons may lie lower, as one did by 1.1 eV in r²SCAN in a cell of amorphous SnO₂. Further electrons count as the defect's if a metal within 4.2 Å of the H has a good share of them, so their trap may be a new bond beside it. Some starts at −1 moved metals, an O or the H by 1 to 3 Å to make room for one, and how fast such a form arises is unknown. The learned potential followed up only the first round of those starts, and only where that gave a new or lower form. A hop moves an O or H by over 1.5 Å to another site, or changes what an H is bonded to. It keeps any trapped electrons at every minimum and saddle on its way, and in r²SCAN has a barrier back of at least 0.15 eV. Its barrier is r²SCAN's highest saddle over the start, with no zero-point energy or correction for images. Where it has several, those within 0.1 eV of that one were tested too, and some lower ones, as where its prefactor is large. Its rate adds the waiting time over any of them that lengthens the wait by a quarter or more in some method. An untested one may still be the slowest. A rate is along that one way, and counts no time in any minimum but the start. A hop's end may fall further. A single hop may be undone, so these aren't the activation energies of diffusion. Climbing-image nudged elastic bands (NEBs) ran towards the likeliest neighbouring minima. A saddle was sought at each hump, and any that converged was relaxed down both sides, until saddles, or NEBs with no hump, joined the two ends, or a few rounds had run. The lowest hops found are given, with each sort of end in turn. Rates are from harmonic transition-state theory with quantum modes and no thermal expansion, times Skodje and Truhlar's tunnelling factor for a parabolic barrier. A prefactor is one saddle's rate divided by exp(−barrier/kT), so it includes the zero-point energy, which the barrier leaves out. Every method's rate has r²SCAN's prefactor, in which any other mode within 15 cm⁻¹ of zero counts as 15. The modes are the whole cell's, at the lower cutoff. Structures and charges are r²SCAN's. A metal counts as bonded to O and to H within 2.65 and 2.45 Å for In and 2.7 and 2.5 Å for Sc. A bond to O is broken or made if it passes that by 0.15 Å on both sides. Coordinates are in Å from the O, the vacant site, the H or the middle of two H.", "film's_making": "The film is modelled by 6 cubic and periodic cells of 150 atoms, with no surface and no hydrogen of their own. They're fully oxidised (In at +3, Sc at +3), so no cation dopes them, and they have no carriers. A learned potential cooled each from a melt, at 30 K/ps from 1,900 to 700 K, at no pressure. Its cations began mixed at random, and cells so small can't show whether they would separate. 2 more of this film's cells were dropped for beginning to crystallise. r²SCAN relaxed the cells to zero pressure, though a cube keeps a shear stress, mostly of 1 to 2 GPa, and aged them: it put a vacancy (neutral, and +2) or a proton at each O, or a hydride beside each metal atom, relaxed, undid that and relaxed again, and kept forms that were over 0.04 eV lower with no O–O or metal–metal bond. A wider search can still find lower ones. A sputtered or ALD film isn't made so, and its structure may differ.", "known_errors": "A random sample of defects was repeated, across some tens of amorphous oxides of In or Sn with various other cations. At the same structures, 55 r²SCAN barriers differed in VASP by 0.04 eV (root mean square; 5% of their mean). Against the RPA at the same structures, 227 barriers differed by 14% of their mean in r²SCAN, 8% in HSE06, 7% in DD-PBE0 and 18% in HISS (root mean squares). On average r²SCAN's were 7% lower, and HISS's 7% higher. The following tests are of the same methods in amorphous In–Ga–Zn oxides, and not in this film. At 34 sites r²SCAN's search was repeated with twice the effort and another seed. Of their 50 lowest barriers, 37 stayed within 0.05 eV. The rest moved by a median of 24%, and three several-fold, mostly as the defect began in another form. At the full cutoff and with opposite finite differences, 12 hops' r²SCAN prefactors moved by 0.08 of a decade (root mean square; 20%), but the harmonic approximation itself wasn't tested. Converged again in cells eight times as large, in r²SCAN at the lower cutoff, 61 barriers moved by 0.10 eV (root mean square; 12% of their mean), and most where the defect rearranges the film widely. Nine more had saddles whose filled level lay over r²SCAN's conduction edge or within 0.3 eV of it, and at least four of those ionised. Even with their electrons kept at the defect, the nine fell by 25% on average (17% in HSE06 at those structures), and two by over 75%.", "lab_check": "Nothing that this method gives for defects in this film has been checked against measurements. Against six measured amorphous oxides with Sn or Mg, HSE06's gaps were on average 31% too narrow, and HISS's and DD-PBE0's 12 and 15% off (root mean squares). What follows is of the same method in oxides of In, Ga and Zn alone. We found no measured barrier or rate that is known to be this defect's, so these values are unchecked. Models of films' anneals and transistors' drift that were built on like calculations have missed their tests against measurements.", "cell": {"atoms": "In50 Sc10 O90", "side_Å": 12.56, "film's_density_g/cm³": 6.45}, "site": "cell 5, site 82 (In2Sc2), an O that was chosen at random, apart from its cell's others", "charges": [{"charge": "+1", "start": {"vacant_O_site_in_the_perfect_film": {"its_metals_(and_how_many_O_each_has)": "Sc at 2.07 Å (6 O), Sc at 2.16 Å (6 O), In at 2.16 Å (6 O), In at 2.24 Å (6 O)", "Bader_charge_e": -1.33, "electron's_potential_energy_over_the_mean_at_O_eV": 0.42}, "hydrogen_is": "H on metal", "hydrogen": [{"nearest_O_Å": 2.546, "its_metals": "In at 1.95 Å (5 O), In at 2.20 Å (5 O), Sc at 2.28 Å (5 O)", "Bader_charge_e": -0.56}]}, "search": "36 relaxations at neighbouring places, 7 NEBs and 9 saddles", "ionising": "It can give electrons to the conduction band, as it becomes a hydroxyl. In r²SCAN the lowest such way found has its top 1.43 eV over the start. That is only an upper bound, and has no rate, since the band lies well over its true edge at this k-point.", "hops": [{"hop": "H moves among the metals", "saddles_on_the_way": 1, "H_moves_Å": [2.72], "film's_change": {"furthest_move": "O by 2.67 Å", "move_over_0.5_Å": "3 O and 1 In", "bonds_broken": "3 In–O and 1 Sc–O", "bonds_made": "2 In–O and 1 Sc–O"}, "saddle": {"its_unstable_mode_moves_most": "H", "hydrogen": [{"nearest_O_Å": 2.355, "its_metals": "Sc at 2.04 Å (4 O), In at 2.37 Å (5 O), Sc at 2.48 Å (5 O)", "Bader_charge_e": -0.59}], "atoms_within_3.5_Å_of_the_moving_H_xyz": "H 0.00 0.00 0.00; Sc -0.95 0.65 1.68; O 1.14 0.53 1.99; In 1.95 -1.04 0.85; Sc 0.26 -1.89 -1.58; O -1.02 -0.46 -2.21; O 0.58 -2.46 0.34; O 2.19 -1.01 -1.37; O -1.62 2.19 0.55; O 1.62 2.52 -0.97; O -3.18 -0.01 0.25; O -1.56 -0.99 2.70; Sc 2.30 2.15 1.05; In 2.37 0.92 -2.17; In -0.38 3.38 -0.47", "imaginary_wavenumber_cm⁻¹": 129}, "end": {"hydrogen_is": "H on metal", "hydrogen": [{"nearest_O_Å": 2.277, "its_metals": "In at 1.77 Å (4 O), Sc at 2.45 Å (6 O)", "Bader_charge_e": -0.4}]}, "end_over_the_start_eV": {"r²SCAN": -0.1, "HSE06": -0.17, "DD-PBE0": -0.16, "HISS": -0.13, "HSE06, relaxed": -0.17}, "barrier_eV": {"r²SCAN": 1.1, "HSE06": 0.99, "DD-PBE0": 0.99, "HISS": 1.01, "HSE06, relaxed": 0.98}, "barrier's_range_across_methods": {"eV": 0.12, "percent_of_their_mean": 12}, "zero-point_change_eV": 0.02, "rates": {"100 °C": {"prefactor_THz": 0.63, "log10_of_the_rate_per_second": {"r²SCAN": -3.1, "HSE06": -1.5, "DD-PBE0": -1.6, "HISS": -1.8, "HSE06, relaxed": -1.5}, "range_in_decades": 1.6, "H's_rate_over_D's": 1.2}, "250 °C": {"prefactor_THz": 0.66, "log10_of_the_rate_per_second": {"r²SCAN": 1.2, "HSE06": 2.3, "DD-PBE0": 2.3, "HISS": 2.1, "HSE06, relaxed": 2.3}, "range_in_decades": 1.2, "H's_rate_over_D's": 1.2}, "400 °C": {"prefactor_THz": 0.67, "log10_of_the_rate_per_second": {"r²SCAN": 3.6, "HSE06": 4.5, "DD-PBE0": 4.4, "HISS": 4.3, "HSE06, relaxed": 4.5}, "range_in_decades": 0.9, "H's_rate_over_D's": 1.1}}}, {"hop": "H moves among the metals", "saddles_on_the_way": 1, "H_moves_Å": [3.64], "film's_change": {"furthest_move": "O by 2.51 Å", "move_over_0.5_Å": "4 O", "bonds_broken": "4 In–O and 1 Sc–O", "bonds_made": "5 In–O and 1 Sc–O"}, "saddle": {"its_unstable_mode_moves_most": "H", "hydrogen": [{"nearest_O_Å": 2.227, "its_metals": "In at 1.93 Å (5 O), In at 2.12 Å (6 O)", "Bader_charge_e": -0.44}], "atoms_within_3.5_Å_of_the_moving_H_xyz": "H 0.00 0.00 0.00; In 1.22 0.37 -1.45; In -1.54 -1.39 -0.41; O -0.11 -1.83 1.26; O 0.08 2.15 -0.96; O -2.48 0.48 0.39; O 0.13 -1.22 -2.26; O 2.66 -0.72 -0.43; In 0.71 2.36 1.45; Sc -1.96 2.22 -0.58; In -0.53 -0.62 2.94; In 2.43 -1.11 1.67; O -0.63 1.41 2.78; O 2.50 1.20 1.75", "imaginary_wavenumber_cm⁻¹": 285}, "end": {"hydrogen_is": "H on metal", "hydrogen": [{"nearest_O_Å": 2.528, "its_metals": "In at 1.78 Å (5 O), In at 1.89 Å (5 O)", "Bader_charge_e": -0.43}]}, "end_over_the_start_eV": {"r²SCAN": -0.23, "HSE06": -0.24, "DD-PBE0": -0.24, "HISS": -0.24, "HSE06, relaxed": -0.28}, "barrier_eV": {"r²SCAN": 1.49, "HSE06": 1.49, "DD-PBE0": 1.49, "HISS": 1.65, "HSE06, relaxed": 1.48}, "barrier's_range_across_methods": {"eV": 0.17, "percent_of_their_mean": 11}, "zero-point_change_eV": -0.04, "rates": {"100 °C": {"prefactor_THz": 180.0, "log10_of_the_rate_per_second": {"r²SCAN": -5.8, "HSE06": -5.8, "DD-PBE0": -5.9, "HISS": -8.1, "HSE06, relaxed": -5.7}, "range_in_decades": 2.3, "H's_rate_over_D's": 1.2}, "250 °C": {"prefactor_THz": 160.0, "log10_of_the_rate_per_second": {"r²SCAN": -0.1, "HSE06": -0.1, "DD-PBE0": -0.1, "HISS": -1.7, "HSE06, relaxed": 0.0}, "range_in_decades": 1.7, "H's_rate_over_D's": 1.2}, "400 °C": {"prefactor_THz": 160.0, "log10_of_the_rate_per_second": {"r²SCAN": 3.1, "HSE06": 3.1, "DD-PBE0": 3.1, "HISS": 1.8, "HSE06, relaxed": 3.1}, "range_in_decades": 1.3, "H's_rate_over_D's": 1.2}}}]}], "note_on_the_runs": "A run of rough relaxations has up to four, with the time of all and the steps of the longest.", "run_times": ["rough r²SCAN relaxations of a search, in our DFT code, 9 runs (150 atoms): 550 to 2,096 s each on 4 vCPUs (AMD EPYC, Intel Xeon).", "rough r²SCAN bands, with their saddles and descents, in our DFT code, 7 runs (150 atoms): 1,807 to 9,946 s each on 4 vCPUs (Intel Xeon).", "r²SCAN saddle search and single point, in our DFT code, 3 runs (150 atoms): 345 to 357 s each on 8 vCPUs (AMD EPYC).", "single points in HSE06, DD-PBE0, HISS, with the search for lower states, in our DFT code, 4 runs (150 atoms): 865 to 1,385 s each on 16 vCPUs (AMD EPYC, Intel Xeon).", "HSE06 saddle search and single point, in our DFT code, 2 runs (150 atoms): 699 to 1,023 s each on 16 vCPUs (AMD EPYC, Intel Xeon).", "r²SCAN relaxation and single point, in our DFT code, 2 runs (150 atoms): 211 to 249 s each on 8 vCPUs (AMD EPYC).", "HSE06 relaxation and single point, in our DFT code, 2 runs (150 atoms): 355 to 487 s each on 16 vCPUs (AMD EPYC, Intel Xeon).", "the whole cell's rough r²SCAN force constants, by finite differences, in our DFT code, 3 runs (150 atoms): 174 to 189 s each on one H100."]}